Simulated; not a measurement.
{"series": "Pairs of an interstitial N with a defect on a site of Si in silicon, at the charge -1", "what_changes": "the partner", "about": "These values are gathered from the members' own records, and the series may have further members that aren't given here. A pair of members is compared in the methods that have both. The methods disagree on it if two put it in opposite orders, each by more than any stated margin, and it's otherwise too close to tell if one is within that margin. Signs are counted likewise. A percentage is null where the mean size is within the margin. Agreement between methods doesn't show that they're right.", "quantities": [{"quantity": "the relaxation volume with the Fermi level tied to the valence band's edge, in Å³", "methods_and_checks": ["Plane-wave PAW DFT, from supercells' stresses, with each method on its own lattice. Against measurements, and as a share of their mean size, HSE06 missed the volumes of 12 dopants in Si, Ge, GaAs and diamond by 20% on average, the pressure shifts of 16 levels in Si, Ge, GaAs and InP by 19%, and the traceless dipoles of 6 defects in Si and diamond by 26%, with every clear sign right. Most of those levels' shifts are largely the band's own. No other host was checked, and so no oxide or nitride."], "members": [{"member": "C on a site of Si", "HSE06": -15.5, "DD-r²SCAN": -14.8, "r²SCAN": -14.9}, {"member": "Sn on a site of Si", "HSE06": 13.4, "DD-r²SCAN": 13.5, "r²SCAN": 13.6}], "agreement": {"margin": 0.7, "all methods": {"on_each_member's_sign": {"agree": 2, "disagree": 0}, "on_each_pair's_order": {"agree": 1, "disagree": 0}}, "DD-r²SCAN against HSE06": {"on_each_member's_sign": {"agree": 2, "disagree": 0}, "on_each_pair's_order": {"agree": 1, "disagree": 0}, "mean_difference": 0.4, "mean_absolute_difference_as_percent_of_the_mean_size": 2.8, "mean_absolute_difference_in_changes_between_members_as_percent_of_their_mean_size": 2.1}, "r²SCAN against HSE06": {"on_each_member's_sign": {"agree": 2, "disagree": 0}, "on_each_pair's_order": {"agree": 1, "disagree": 0}, "mean_difference": 0.4, "mean_absolute_difference_as_percent_of_the_mean_size": 2.8, "mean_absolute_difference_in_changes_between_members_as_percent_of_their_mean_size": 1.4}}}]}